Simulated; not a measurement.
{"formula": "Fr3Rb2IO6", "space_group": "C2/m", "property": "lattice thermal conductivity", "of": {"temperature_K": 300}, "method": {"name": "harmonic phonons by finite displacements in r²SCAN", "program": "Our DFT code for the forces and phonopy 4.13 for the interpolation, with our own scripts for the force constants and sums", "known_error": "In our tests of r²SCAN, 11 of 136 crystals with a measured structure had an imaginary mode, and in 7 crystals whose lowest mode was at 20i to 73i cm⁻¹, VASP's lay within 9 cm⁻¹ of it."}, "notes": ["The vibrations are calculated without spin–orbit coupling, which can shift them with such heavy atoms.", "The remaining notes are on the crystal's structure and ground state.", "Nearly all the compounds of Fr from which the hull is built are copies of like elements' compounds, so a missing competing phase is likelier than usual.", "The gap in r²SCAN is typically 20 to 30% too narrow, by our tests."], "caution": "Some of these results are doubtful; see the notes after them.", "structure": {"cell": {"a": 6.859, "b": 11.946, "c": 6.836, "beta": 107.77}, "sites": [["Fr", "2a", 0, 0, 0], ["Fr", "4g", 0, 0.3292, 0], ["Rb", "4h", 0, 0.167, 0.5], ["I", "2d", 0, 0.5, 0.5], ["O", "4i", 0.3325, 0, 0.6813], ["O", "8j", 0.1702, 0.3868, 0.6638]], "relaxed_in": "r²SCAN", "starting_structure": "a guess, made by putting other elements into another crystal's structure, with its cell estimated from like compounds, by learned potentials and a fit to DFT's volumes"}, "values": {"conductivity_W_per_m_K": null}, "ground_state": {"method": "r²SCAN", "program": "our DFT code", "energy_above_hull_meV_per_atom": 4, "magnetic_order": "none"}, "notes_on_the_results": {"notes": ["No conductivity was calculated, since the Boltzmann equation needs every phonon to be real.", "There are imaginary modes at 2 of the 6 wavevectors that were calculated. The lowest calculated mode is 12i cm⁻¹ at Γ. It has 75% of its kinetic energy on Fr and 10% on I. Fr moves furthest. So the crystal would probably distort at 0 K, unless zero-point motion prevents it. Heat can make such a structure stable, which harmonic phonons can't show."]}, "run_times": {"this_property": ["Our DFT code, r²SCAN single point (12 atoms, 128 k-points): 51 s on 4 vCPUs (Intel Xeon).", "Our DFT code, r²SCAN single point, 99 runs: from 28 s (12 atoms, 128 k-points) to 2.2 min (24 atoms, 64 k-points) on 16 vCPUs, summing to 2.1 h.", "Our DFT code, r²SCAN DFPT permittivity and Born charges with their ground state (12 atoms, 4×4×4 k-mesh, 4×4×4 k-mesh for the field's response in a reduced basis): 2.9 min on 16 vCPUs (Intel Xeon).", "phonopy, phonon spectrum and thermal properties from given force constants (12 atoms): 6 s on 4 vCPUs (AMD EPYC).", "phonopy, phonon density of states from given force constants (12 atoms): 3 s on 4 vCPUs (AMD EPYC).", "Together these used 34 vCPU-hours."]}}